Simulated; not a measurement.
{"material": "Fd-3m Lu₂Ti₂O₇(110) on Fd-3m ZnAl₂S₄(110)", "family": "junctions of semiconductors and insulators", "design": {"substrate": "ZnAl2S4", "film": "Lu2Ti2O7", "fit": 1}, "method": "One abrupt interface between two stoichiometric slabs in vacuum, at 0 K, with the film strained to the substrate. Indices are on the axes of each space group's standard setting. Each crystal was relaxed beforehand in r²SCAN+rVV10 in VASP. The learned potential PET-MAD ranked its faces and endings, and with D3 chose the arrangement, and but for magnetic metals and some other magnets set the film's thinning and inner displacements and each slab's far face, which DFT holds as they are. r²SCAN+rVV10 in our DFT code (PAW, 480 eV, dipole correction) relaxed up to 6 Å on each side of the interface, and the same atoms of each slab alone, for up to three pairs of endings. The values are those of the pair with the highest work of separation less the cost of its two cuts, which is the potential's less what the bare slabs gain in DFT. Band edges are those of the unstrained bulk crystals in HSE06, plus any spin–orbit shift from r²SCAN in VASP, lined up by the atoms' potentials in each slab's middle, and followed to the interface along any field there.", "check_against_measurements": {"summary": "The valence offsets were compared with published measurements on 103 pairs, whatever face was measured, and the conduction offsets on 40, many of them derived from measured gaps. They were 0.91 and 0.93 eV off (root mean square). Half of the valence offsets were within 0.38 eV, but 19 missed by over 1 eV, and the worst by 3.9 eV. Sorted afterwards, those with a face that is said to be made neutral by a partly filled plane, or with a warning of a field, did no better than predicting no change, and those with a gap of over 6 eV were about 1.2 eV off. The work and the dipole are unchecked. About a fifth of the library was added after this comparison: most of its magnets, ordered alloys and semimetals, every crystal of over 24 atoms, and those with Pr, Nd or a noble gas.", "properties": {"valence offset": {"bar": "missed, with a mean error in a change of 0.92 eV, against a bar of 0.35 and 1.76 for predicting no change", "least_change_taken_as_resolved": "0.95 eV"}, "conduction offset": {"bar": "missed, with a mean error in a change of 0.70 eV, against a bar of 0.35 and 1.42 for predicting no change", "least_change_taken_as_resolved": "0.95 eV"}}}, "known_limit": "Where our DFT code holds a lanthanide's 4f shell in the core, it uses pslibrary's PAW files with an added f projector. That projector was set by agreement with VASP, so a repeat in VASP isn't wholly independent. Our DFT code often warns that a k-mesh, which is shifted off Γ, lacks the crystal's symmetry. For 107 bulk crystals with that warning, the HSE06 gaps were within 0.1 eV of VASP's. Its effect on the slabs is untested.", "warnings": ["The 4f electrons of Lu are held in the core, as for a trivalent atom, by pslibrary's PAW files with an added f projector that was set by agreement with VASP.", "Nothing tests how far the two crystals would react in time, or whether this interface could be grown. Other faces, endings or oxygen contents can give very different values."], "caution": "Some of these results are doubtful; see the notes after them.", "substrate": {"formula": "ZnAl2S4", "space_group": "Fd-3m", "lattice_lengths_A": [9.982, 9.982, 9.982], "face": "(110)", "cells_in_the_ending": 1, "outer_planes_before_relaxing": "AlS₂, Zn₂Al₂S₄ at 1.9 Å (the cut goes through a plane of Al₂S₄, and leaves it partly filled, with AlS₂)", "on_the_relaxed_bare_face": "each element's outermost atom lies at a depth of 0.0 Å for S, 0.6 Å for Al and 1.6 Å for Zn", "hse06_gap_eV": 3.41, "r2scan_rvv10_gap_without_spin_orbit_coupling_eV": 2.87, "spin_orbit_coupling_included": true, "bare_ionisation_energy_eV": 6.97, "bare_electron_affinity_eV": 3.56}, "film": {"formula": "Lu2Ti2O7", "space_group": "Fd-3m", "lattice_lengths_A": [9.937, 9.937, 9.937], "face": "(110)", "cells_in_the_ending": 1, "outer_planes_before_relaxing": "LuTiO₂, O₂ at 0.6 Å, Lu₂Ti₂O₆ at 2.0 Å (the cut goes through a plane of Lu₂Ti₂O₄, and leaves it partly filled, with LuTiO₂)", "on_the_relaxed_bare_face": "each element's outermost atom lies at a depth of 0.0 Å for O, 0.3 Å for Ti and 0.3 Å for Lu", "note": "The lattice lengths are the unstrained crystal's, and the bare levels the strained film's.", "hse06_gap_eV": 4.27, "r2scan_rvv10_gap_without_spin_orbit_coupling_eV": 3.05, "spin_orbit_coupling_included": true, "bare_ionisation_energy_eV": 7.13, "bare_electron_affinity_eV": 2.85}, "fit": "1 cell of Lu₂Ti₂O₇(110) on 1 of ZnAl₂S₄(110), with [1-10] along [1-10], in 70.5 Å² and 216 atoms; the film is strained by +0.4% and +0.4% in the plane and −0.1% along its normal", "values": {"valence_offset_eV": -1.65, "conduction_offset_eV": -0.79, "work_of_separation_J_per_m2": 0.81, "shortest_distance_across_A": 1.77, "interface_dipole_eV": -1.5, "alignment": "staggered (type II), with the lower conduction edge in Lu₂Ti₂O₇ and the higher valence edge in ZnAl₂S₄"}, "standard_errors": {}, "definitions": {"valence_offset_eV": "The film's valence edge less the substrate's.", "conduction_offset_eV": "The film's conduction edge less the substrate's.", "work_of_separation_J_per_m2": "The energy to part the interface into two relaxed slabs, with the film still strained.", "shortest_distance_across_A": "The shortest distance between an atom of the substrate and one of the film.", "interface_dipole_eV": "How far joining raises the film's levels against the substrate's, from where a common vacuum level puts them."}, "search": ["the learned potential PET-MAD, with D3's dispersion, relaxed 32 placings, and has a work of separation of 0.85 J/m² for this one", "ZnAl₂S₄ ends, before relaxing and in one cell of its face, in AlS₂, Zn₂Al₂S₄ at 1.9 Å (the cut goes through a plane of Al₂S₄, and leaves it partly filled, with AlS₂)", "Lu₂Ti₂O₇ ends, before relaxing and in one cell of its face, in LuTiO₂, O₂ at 0.6 Å, Lu₂Ti₂O₆ at 2.0 Å (the cut goes through a plane of Lu₂Ti₂O₄, and leaves it partly filled, with LuTiO₂)"], "other_endings": [], "bonding": "shortest distance across 1.77 Å (O–Al, the film's atom first); contacts within 1.17 times their covalent radii and 0.7 Å of both atoms' shortest: O–Al 1.4 per nm² at 1.77 Å, Lu–S 1.4 per nm² at 2.54 Å", "structure": {"cell_A": [[7.058, 0.0, 0.0], [0.0, 9.982, 0.0], [0.0, 0.0, 57.6]], "symbols": "S Al S Zn Zn Al Al S S S S S S Al Al S S Zn Zn Al Al S S S S S S Al Al S S Zn Zn Al Al S S S S S S Al Al S S Zn Zn Al Al S S S S S S Al Al S S Zn Zn Al Al S S S S S S Al Al S S Zn Zn Al Al S S S S S Al S O O Lu Ti O O Lu Lu Ti Ti O O O O O O O O O O Lu Lu Ti Ti O O O O Lu Lu Ti Ti O O O O O O O O O O Lu Lu Ti Ti O O O O Lu Lu Ti Ti O O O O O O O O O O Lu Lu Ti Ti O O O O Lu Lu Ti Ti O O O O O O O O O O Lu Lu Ti Ti O O O O Lu Lu Ti Ti O O O O O O O O O O Lu Lu Ti Ti O O O O Lu Lu Ti Ti O O O O O O O O Lu Ti O O", "substrate_atoms": 84, "positions_from_the_learned_potential_A": [[7.06, 0.9, 6.59], [7.05, 8.89, 7.38], [7.05, 6.54, 7.07], [7.06, 2.34, 8.4], [3.53, 9.71, 9.24], [5.54, 6.06, 8.88], [1.51, 6.06, 8.88], [1.7, 8.53, 8.86], [1.84, 3.85, 8.58], [5.36, 8.53, 8.86], [5.21, 3.85, 8.58], [7.06, 6.34, 10.59], [3.53, 6.12, 10.21], [3.53, 3.75, 10.2], [7.06, 8.76, 10.62], [7.06, 1.15, 10.59], [3.53, 1.41, 10.62], [3.53, 7.4, 12.2], [7.06, 4.83, 12.39], [1.75, 1.3, 12.26], [5.31, 1.3, 12.26], [5.12, 3.66, 12.22], [5.38, 8.84, 12.3], [1.93, 3.66, 12.22], [1.67, 8.83, 12.3], [3.53, 1.34, 13.89], [7.06, 1.16, 13.89], [0.0, 8.73, 14.02], [3.53, 3.74, 14.02], [3.53, 6.15, 14.15], [7.06, 6.33, 14.15], [7.06, 2.5, 15.78], [3.53, 0.0, 15.78], [5.29, 6.24, 15.78], [1.76, 6.24, 15.78], [1.63, 8.64, 15.78], [1.89, 3.84, 15.78], [5.42, 8.64, 15.78], [5.16, 3.84, 15.78], [0.0, 6.33, 17.42], [3.53, 6.15, 17.42], [3.53, 3.74, 17.55], [0.0, 8.73, 17.55], [7.06, 1.16, 17.68], [3.53, 1.34, 17.68], [3.53, 7.49, 19.31], [0.0, 4.99, 19.31], [1.76, 1.25, 19.31], [5.29, 1.25, 19.31], [5.16, 3.65, 19.31], [5.42, 8.83, 19.31], [1.89, 3.65, 19.31], [1.63, 8.83, 19.31], [3.53, 1.34, 20.95], [0.0, 1.16, 20.95], [0.0, 8.73, 21.08], [3.53, 3.74, 21.08], [3.53, 6.15, 21.21], [0.0, 6.33, 21.21], [0.0, 2.44, 22.91], [3.53, 9.84, 22.71], [5.3, 6.26, 22.85], [1.77, 6.25, 22.83], [1.61, 8.62, 22.85], [1.86, 3.84, 22.82], [5.47, 8.65, 22.88], [5.17, 3.83, 22.83], [0.01, 6.34, 24.49], [3.53, 6.16, 24.43], [3.48, 3.77, 24.57], [0.1, 8.72, 24.8], [0.08, 1.13, 24.84], [3.47, 1.33, 24.52], [3.7, 7.66, 26.26], [6.76, 5.04, 26.35], [2.0, 1.08, 26.26], [5.04, 1.07, 26.18], [5.22, 3.33, 26.22], [5.57, 8.93, 26.54], [1.8, 3.77, 26.37], [1.73, 8.78, 26.51], [3.47, 1.38, 28.02], [3.58, 3.79, 27.85], [4.81, 5.95, 27.48], [3.78, 9.74, 51.0], [6.97, 9.73, 51.01], [1.85, 1.19, 50.68], [5.38, 0.73, 50.72], [6.77, 2.24, 50.54], [3.99, 2.24, 50.54], [0.07, 8.61, 49.04], [3.62, 8.61, 49.04], [0.01, 3.38, 49.1], [3.69, 3.38, 49.1], [1.84, 0.04, 48.98], [5.38, 7.43, 49.07], [5.38, 4.27, 49.21], [1.85, 3.24, 49.56], [5.38, 0.24, 49.0], [1.85, 7.16, 49.2], [6.97, 2.28, 47.64], [0.38, 4.88, 47.8], [3.32, 4.88, 47.81], [3.78, 2.28, 47.64], [5.38, 5.91, 47.65], [1.85, 0.9, 47.07], [5.38, 1.02, 47.18], [1.85, 6.15, 47.65], [3.93, 9.83, 46.95], [3.27, 7.33, 47.01], [0.42, 7.33, 47.01], [6.82, 9.83, 46.94], [3.55, 3.69, 45.57], [0.15, 3.7, 45.57], [3.63, 8.46, 45.53], [0.08, 8.45, 45.53], [5.38, 4.87, 45.64], [1.85, 2.36, 45.51], [1.85, 9.37, 45.51], [5.38, 7.79, 45.5], [1.85, 5.23, 45.59], [5.37, 1.95, 45.59], [3.33, 7.28, 44.08], [3.9, 9.78, 44.08], [6.86, 9.78, 44.08], [0.36, 7.28, 44.08], [1.85, 1.05, 43.79], [5.38, 6.03, 43.79], [1.85, 6.04, 43.79], [5.38, 1.05, 43.8], [0.37, 4.79, 43.51], [6.86, 2.29, 43.51], [3.9, 2.29, 43.51], [3.33, 4.79, 43.51], [0.08, 8.53, 42.04], [3.62, 8.53, 42.04], [0.09, 3.54, 42.04], [3.61, 3.54, 42.04], [1.85, 9.78, 42.04], [5.38, 7.29, 42.04], [5.38, 4.33, 42.04], [1.85, 2.74, 42.04], [5.38, 0.25, 42.04], [1.85, 6.84, 42.04], [6.86, 2.29, 40.57], [0.37, 4.79, 40.57], [3.33, 4.79, 40.57], [3.89, 2.29, 40.57], [5.38, 6.04, 40.28], [1.85, 1.04, 40.28], [5.38, 1.04, 40.28], [1.85, 6.04, 40.29], [3.9, 9.78, 40.0], [3.33, 7.28, 40.0], [0.37, 7.28, 40.0], [6.86, 9.78, 40.0], [3.61, 3.54, 38.53], [0.09, 3.54, 38.53], [3.61, 8.53, 38.53], [0.08, 8.53, 38.53], [5.38, 4.78, 38.53], [1.85, 2.29, 38.53], [1.85, 9.33, 38.53], [5.38, 7.73, 38.53], [1.85, 5.24, 38.53], [5.38, 1.84, 38.53], [3.33, 7.28, 37.06], [3.9, 9.78, 37.06], [6.86, 9.78, 37.06], [0.36, 7.28, 37.06], [1.85, 1.05, 36.77], [5.38, 6.03, 36.77], [1.85, 6.04, 36.77], [5.38, 1.05, 36.78], [0.37, 4.79, 36.49], [6.86, 2.29, 36.49], [3.9, 2.29, 36.49], [3.33, 4.79, 36.49], [0.05, 8.64, 35.06], [3.71, 8.71, 34.98], [0.08, 3.48, 35.05], [3.59, 3.47, 35.05], [1.86, 9.84, 34.95], [5.39, 7.33, 35.05], [5.36, 4.38, 35.05], [1.84, 2.78, 35.05], [5.4, 0.24, 34.98], [1.83, 6.94, 34.97], [6.74, 2.37, 33.58], [0.39, 4.85, 33.6], [3.27, 4.83, 33.62], [3.92, 2.32, 33.55], [5.34, 5.89, 33.46], [1.91, 0.95, 32.99], [5.37, 1.16, 32.94], [1.85, 6.02, 33.39], [3.93, 9.84, 32.83], [3.46, 7.28, 32.93], [0.26, 7.3, 32.91], [6.9, 9.91, 32.78], [3.58, 3.57, 31.55], [0.04, 3.61, 31.57], [3.57, 8.36, 31.45], [0.2, 8.48, 31.53], [5.31, 5.03, 31.53], [1.8, 2.44, 31.54], [1.92, 9.28, 31.36], [5.43, 8.35, 30.99], [1.84, 5.22, 31.56], [5.36, 2.15, 31.38], [3.32, 7.08, 30.14], [0.54, 7.28, 30.07], [5.58, 6.38, 29.88], [1.75, 5.76, 29.87], [0.22, 4.79, 29.57], [3.13, 4.36, 29.45]], "relaxed_positions_A": [[7.06, 0.9, 6.59], [7.05, 8.89, 7.38], [7.05, 6.54, 7.07], [7.06, 2.34, 8.4], [3.53, 9.71, 9.24], [5.54, 6.06, 8.88], [1.51, 6.06, 8.88], [1.7, 8.53, 8.86], [1.84, 3.85, 8.58], [5.36, 8.53, 8.86], [5.21, 3.85, 8.58], [7.06, 6.34, 10.59], [3.53, 6.12, 10.21], [3.53, 3.75, 10.2], [7.06, 8.76, 10.62], [7.06, 1.15, 10.59], [3.53, 1.41, 10.62], [3.53, 7.4, 12.2], [7.06, 4.83, 12.39], [1.75, 1.3, 12.26], [5.31, 1.3, 12.26], [5.12, 3.66, 12.22], [5.38, 8.84, 12.3], [1.93, 3.66, 12.22], [1.67, 8.83, 12.3], [3.53, 1.34, 13.89], [7.06, 1.16, 13.89], [0.0, 8.73, 14.02], [3.53, 3.74, 14.02], [3.53, 6.15, 14.15], [7.06, 6.33, 14.15], [7.06, 2.5, 15.78], [3.53, 0.0, 15.78], [5.29, 6.24, 15.78], [1.76, 6.24, 15.78], [1.63, 8.64, 15.78], [1.89, 3.84, 15.78], [5.42, 8.64, 15.78], [5.16, 3.84, 15.78], [0.0, 6.33, 17.42], [3.53, 6.15, 17.42], [3.53, 3.74, 17.55], [0.0, 8.73, 17.55], [7.06, 1.16, 17.68], [3.53, 1.34, 17.68], [3.53, 7.49, 19.31], [0.0, 4.99, 19.31], [1.76, 1.25, 19.31], [5.29, 1.25, 19.31], [5.16, 3.65, 19.31], [5.42, 8.83, 19.31], [1.89, 3.65, 19.31], [1.63, 8.83, 19.31], [3.53, 1.34, 20.95], [0.0, 1.16, 20.95], [0.0, 8.73, 21.08], [3.53, 3.74, 21.08], [3.53, 6.15, 21.21], [0.0, 6.33, 21.21], [0.0, 2.46, 22.89], [3.53, 9.85, 22.71], [5.3, 6.26, 22.84], [1.77, 6.25, 22.83], [1.61, 8.63, 22.86], [1.87, 3.84, 22.83], [5.47, 8.66, 22.88], [5.16, 3.82, 22.85], [-0.0, 6.35, 24.49], [3.53, 6.17, 24.44], [3.47, 3.78, 24.59], [0.08, 8.72, 24.79], [0.08, 1.14, 24.85], [3.47, 1.34, 24.54], [3.71, 7.66, 26.26], [6.74, 5.06, 26.35], [1.99, 1.06, 26.27], [5.05, 1.07, 26.17], [5.23, 3.33, 26.29], [5.58, 8.94, 26.55], [1.8, 3.81, 26.41], [1.72, 8.76, 26.51], [3.45, 1.39, 28.02], [3.57, 3.79, 27.88], [4.8, 5.96, 27.55], [3.78, 9.74, 50.98], [6.97, 9.74, 50.99], [1.85, 1.19, 50.66], [5.38, 0.73, 50.7], [6.77, 2.24, 50.52], [3.99, 2.24, 50.52], [0.07, 8.61, 49.02], [3.62, 8.61, 49.02], [0.01, 3.38, 49.08], [3.69, 3.38, 49.08], [1.84, 0.04, 48.96], [5.37, 7.44, 49.05], [5.38, 4.27, 49.19], [1.85, 3.24, 49.54], [5.38, 0.25, 48.98], [1.85, 7.16, 49.18], [6.97, 2.29, 47.62], [0.38, 4.88, 47.78], [3.32, 4.88, 47.79], [3.78, 2.29, 47.62], [5.38, 5.91, 47.63], [1.85, 0.91, 47.05], [5.38, 1.02, 47.16], [1.85, 6.16, 47.63], [3.93, 9.83, 46.93], [3.27, 7.33, 46.99], [0.42, 7.33, 46.99], [6.82, 9.83, 46.92], [3.55, 3.7, 45.55], [0.15, 3.7, 45.56], [3.63, 8.46, 45.52], [0.08, 8.46, 45.52], [5.38, 4.87, 45.62], [1.85, 2.36, 45.49], [1.85, 9.37, 45.49], [5.38, 7.79, 45.48], [1.85, 5.23, 45.58], [5.37, 1.95, 45.57], [3.33, 7.29, 44.06], [3.9, 9.78, 44.06], [6.85, 9.78, 44.06], [0.36, 7.28, 44.06], [1.85, 1.05, 43.78], [5.38, 6.04, 43.77], [1.85, 6.04, 43.77], [5.38, 1.05, 43.78], [0.37, 4.79, 43.49], [6.85, 2.3, 43.49], [3.9, 2.29, 43.49], [3.33, 4.79, 43.49], [0.08, 8.53, 42.02], [3.61, 8.54, 42.02], [0.08, 3.54, 42.02], [3.61, 3.54, 42.02], [1.85, 9.78, 42.02], [5.38, 7.29, 42.02], [5.38, 4.34, 42.02], [1.85, 2.75, 42.02], [5.38, 0.25, 42.02], [1.85, 6.84, 42.02], [6.85, 2.3, 40.55], [0.37, 4.79, 40.55], [3.33, 4.79, 40.55], [3.89, 2.29, 40.55], [5.38, 6.04, 40.27], [1.85, 1.05, 40.26], [5.38, 1.05, 40.26], [1.85, 6.04, 40.27], [3.9, 9.78, 39.98], [3.32, 7.29, 39.98], [0.37, 7.28, 39.98], [6.85, 9.78, 39.98], [3.61, 3.54, 38.51], [0.08, 3.55, 38.51], [3.61, 8.54, 38.51], [0.08, 8.53, 38.51], [5.38, 4.79, 38.51], [1.85, 2.3, 38.51], [1.85, 9.33, 38.51], [5.38, 7.74, 38.51], [1.85, 5.24, 38.51], [5.38, 1.85, 38.51], [3.33, 7.29, 37.04], [3.9, 9.78, 37.04], [6.85, 9.78, 37.04], [0.36, 7.28, 37.04], [1.85, 1.05, 36.76], [5.38, 6.04, 36.75], [1.85, 6.04, 36.75], [5.38, 1.05, 36.76], [0.37, 4.79, 36.47], [6.85, 2.3, 36.47], [3.9, 2.29, 36.47], [3.33, 4.79, 36.47], [0.04, 8.66, 35.05], [3.72, 8.72, 34.96], [0.08, 3.49, 35.03], [3.59, 3.47, 35.03], [1.86, 9.84, 34.96], [5.39, 7.35, 35.06], [5.36, 4.41, 35.05], [1.84, 2.77, 35.05], [5.41, 0.22, 34.98], [1.82, 6.95, 34.97], [6.72, 2.38, 33.58], [0.38, 4.85, 33.59], [3.27, 4.83, 33.61], [3.92, 2.32, 33.55], [5.34, 5.9, 33.48], [1.92, 0.93, 32.99], [5.37, 1.16, 32.93], [1.85, 6.03, 33.39], [3.92, 9.84, 32.87], [3.48, 7.28, 32.98], [0.24, 7.31, 32.94], [6.92, 9.92, 32.81], [3.57, 3.6, 31.58], [0.04, 3.62, 31.61], [3.57, 8.34, 31.48], [0.2, 8.47, 31.55], [5.31, 5.03, 31.58], [1.79, 2.47, 31.63], [1.92, 9.27, 31.42], [5.43, 8.33, 31.03], [1.86, 5.22, 31.59], [5.36, 2.18, 31.39], [3.33, 7.05, 30.21], [0.54, 7.26, 30.12], [5.6, 6.36, 29.93], [1.75, 5.73, 29.9], [0.2, 4.77, 29.65], [3.13, 4.33, 29.5]], "largest_force_eV_per_A": 0.013}, "notes_on_the_results": {"warnings": ["ZnAl₂S₄'s bare levels, and so the dipole, are those of its partly filled plane, and may be far from a real surface's. So may the line-up, where the crystals hardly bond.", "Lu₂Ti₂O₇'s bare levels, and so the dipole, are those of its partly filled plane, and may be far from a real surface's. So may the line-up, where the crystals hardly bond.", "The joined cell has rearranged, moving an atom of S in ZnAl₂S₄ by 1.5 Å, and another search could end elsewhere.", "Alone, the slab of ZnAl₂S₄ has rearranged, moving an atom of Zn by 1.4 Å. Its bare levels are that slab's, and the work is measured against it."]}, "run_times": ["structure search with the learned potential PET-MAD and D3 (216 atoms): 820 s on 16 vCPUs (AMD EPYC).", "r²SCAN+rVV10 potentials and edges of a bulk crystal in our DFT code (14 atoms): 11 s on 16 vCPUs (Intel Xeon).", "HSE06 band edges of a bulk crystal in our DFT code (14 atoms): 12 s on 16 vCPUs (AMD EPYC).", "r²SCAN+rVV10 potentials and edges of a bulk crystal in our DFT code (22 atoms): 30 s on 16 vCPUs (AMD EPYC).", "HSE06 band edges of a bulk crystal in our DFT code (22 atoms): 35 s on 60 vCPUs (AMD EPYC).", "r²SCAN+rVV10 relaxation of a slab in our DFT code, 3 runs (132 to 216 atoms): 1,228 to 10,737 s each on 16 vCPUs (Intel Xeon).", "r²SCAN+rVV10 single point of a slab in our DFT code, 2 runs (132 to 216 atoms): 307 to 5,243 s each on 16 vCPUs (Intel Xeon).", "r²SCAN+rVV10 relaxation of a slab in our DFT code (84 atoms): 80 s on 16 vCPUs (Intel Xeon).", "r²SCAN+rVV10 single point of a slab in our DFT code (84 atoms): 29 s on 16 vCPUs (Intel Xeon)."]}